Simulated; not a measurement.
{"material": "P6₃/mmc K₃As(10-10) on Pna2₁ CdP₂(110)", "family": "junctions of semiconductors and insulators", "design": {"substrate": "CdP2", "film": "K3As", "fit": 1}, "method": "One abrupt interface between two stoichiometric slabs in vacuum, at 0 K, with the film strained to the substrate. Indices are on the axes of each space group's standard setting. Each crystal was relaxed beforehand in r²SCAN+rVV10 in VASP. The learned potential PET-MAD ranked its faces and endings, and with D3 chose the arrangement, and but for magnetic metals and some other magnets set the film's thinning and inner displacements and each slab's far face, which DFT holds as they are. r²SCAN+rVV10 in our DFT code (PAW, 480 eV, dipole correction) relaxed up to 6 Å on each side of the interface, and the same atoms of each slab alone, for up to three pairs of endings. The values are those of the pair with the highest work of separation less the cost of its two cuts, which is the potential's less what the bare slabs gain in DFT. Band edges are those of the unstrained bulk crystals in HSE06, plus any spin–orbit shift from r²SCAN in VASP, lined up by the atoms' potentials in each slab's middle, and followed to the interface along any field there.", "check_against_measurements": {"summary": "The valence offsets were compared with published measurements on 103 pairs, whatever face was measured, and the conduction offsets on 40, many of them derived from measured gaps. They were 0.91 and 0.93 eV off (root mean square). Half of the valence offsets were within 0.38 eV, but 19 missed by over 1 eV, and the worst by 3.9 eV. Sorted afterwards, those with a face that is said to be made neutral by a partly filled plane, or with a warning of a field, did no better than predicting no change, and those with a gap of over 6 eV were about 1.2 eV off. The work and the dipole are unchecked. About a fifth of the library was added after this comparison: most of its magnets, ordered alloys and semimetals, every crystal of over 24 atoms, and those with Pr, Nd or a noble gas.", "properties": {"valence offset": {"bar": "missed, with a mean error in a change of 0.92 eV, against a bar of 0.35 and 1.76 for predicting no change", "least_change_taken_as_resolved": "0.95 eV"}, "conduction offset": {"bar": "missed, with a mean error in a change of 0.70 eV, against a bar of 0.35 and 1.42 for predicting no change", "least_change_taken_as_resolved": "0.95 eV"}}}, "warnings": ["Nothing tests how far the two crystals would react in time, or whether this interface could be grown. Other faces, endings or oxygen contents can give very different values."], "caution": "Some of these results are doubtful; see the notes after them.", "substrate": {"formula": "CdP2", "space_group": "Pna2_1", "lattice_lengths_A": [9.919, 5.402, 5.17], "face": "(110)", "cells_in_the_ending": 1, "outer_planes_before_relaxing": "Cd, CdP₂ at 1.0 Å, P at 1.3 Å, P at 1.8 Å", "on_the_relaxed_bare_face": "each element's outermost atom lies at a depth of 0.0 Å for P and 0.1 Å for Cd", "hse06_gap_eV": 2.12, "r2scan_rvv10_gap_without_spin_orbit_coupling_eV": 1.6, "spin_orbit_coupling_included": true, "bare_ionisation_energy_eV": 5.18, "bare_electron_affinity_eV": 3.06}, "film": {"formula": "K3As", "space_group": "P6_3/mmc", "lattice_lengths_A": [5.755, 5.755, 10.17], "face": "(10-10)", "cells_in_the_ending": 1, "outer_planes_before_relaxing": "K, K₂As at 1.7 Å (the cut goes through a plane of K₂, and leaves it partly filled, with K)", "on_the_relaxed_bare_face": "each element's outermost atom lies at a depth of 0.0 Å for K and 1.8 Å for As", "note": "The lattice lengths are the unstrained crystal's, and the bare levels the strained film's.", "hse06_gap_eV": 0.73, "r2scan_rvv10_gap_without_spin_orbit_coupling_eV": 0.5, "spin_orbit_coupling_included": true, "bare_ionisation_energy_eV": 2.46, "bare_electron_affinity_eV": 1.73}, "fit": "2 cells of K₃As(10-10) on 2 of CdP₂(110), with [0001] along [001], in 116.8 Å² and 176 atoms; the film is strained by +1.7% and −1.9% in the plane and +0.7% along its normal", "values": {"valence_offset_eV": 0.52, "conduction_offset_eV": -0.87, "work_of_separation_J_per_m2": 0.92, "shortest_distance_across_A": 2.52, "interface_dipole_eV": -2.21, "alignment": "straddling (type I), with the lower conduction edge in K₃As and the higher valence edge in K₃As"}, "standard_errors": {}, "definitions": {"valence_offset_eV": "The film's valence edge less the substrate's.", "conduction_offset_eV": "The film's conduction edge less the substrate's.", "work_of_separation_J_per_m2": "The energy to part the interface into two relaxed slabs, with the film still strained.", "shortest_distance_across_A": "The shortest distance between an atom of the substrate and one of the film.", "interface_dipole_eV": "How far joining raises the film's levels against the substrate's, from where a common vacuum level puts them."}, "search": ["the learned potential PET-MAD, with D3's dispersion, relaxed 32 placings, and has a work of separation of 0.99 J/m² for this one", "CdP₂ ends, before relaxing and in one cell of its face, in Cd, CdP₂ at 1.0 Å, P at 1.3 Å, P at 1.8 Å", "K₃As ends, before relaxing and in one cell of its face, in K, K₂As at 1.7 Å (the cut goes through a plane of K₂, and leaves it partly filled, with K)"], "other_endings": [], "bonding": "shortest distance across 2.52 Å (As–Cd, the film's atom first); contacts within 1.17 times their covalent radii and 0.7 Å of both atoms' shortest: As–Cd 2.6 per nm² at 2.52–2.65 Å, K–P 16.3 per nm² at 2.93–3.61 Å, K–Cd 2.6 per nm² at 3.03–3.63 Å", "structure": {"cell_A": [[10.34, 0.0, 0.0], [0.0, 11.295, 0.0], [0.0, 0.0, 56.0]], "symbols": "Cd Cd P P P P P P P P Cd Cd Cd Cd P P P P P P P P Cd Cd Cd Cd P P P P P P P P Cd Cd Cd Cd P P P P P P P P Cd Cd Cd Cd P P P P P P P P Cd Cd Cd Cd P P P P P P P P Cd Cd Cd Cd P P P P P P P P Cd Cd Cd Cd P P P P P P P P Cd Cd K K K As K K As K K K K As K K As K K K K As K K As K K K K As K K As K K K K As K K As K K K K As K K As K K K K As K K As K K K K As K K As K K K K As K K As K K K K As K K As K", "substrate_atoms": 96, "positions_from_the_learned_potential_A": [[10.28, 5.99, 6.59], [10.14, 0.15, 7.08], [3.22, 9.58, 6.55], [0.98, 3.79, 6.62], [4.31, 2.54, 6.83], [4.22, 8.0, 7.63], [1.79, 10.25, 8.13], [1.82, 4.22, 8.61], [3.46, 2.76, 8.81], [0.75, 8.55, 8.95], [2.49, 6.64, 9.05], [2.6, 0.57, 9.93], [0.04, 3.71, 10.43], [0.0, 8.83, 11.39], [3.36, 6.99, 11.46], [0.77, 1.45, 11.51], [4.38, 11.22, 11.72], [4.38, 5.27, 12.27], [1.79, 7.65, 12.85], [1.79, 1.7, 13.41], [3.36, 0.17, 13.61], [0.77, 5.93, 13.67], [2.59, 4.09, 13.73], [2.59, 9.22, 14.68], [0.0, 1.11, 15.19], [0.0, 6.24, 16.14], [3.36, 4.41, 16.2], [0.77, 10.16, 16.26], [4.38, 8.63, 16.46], [4.38, 2.68, 17.02], [1.79, 5.07, 17.59], [1.79, 10.41, 18.15], [3.36, 8.88, 18.35], [0.77, 3.34, 18.41], [2.59, 1.51, 18.48], [2.59, 6.64, 19.43], [0.07, 9.74, 19.9], [0.05, 3.72, 20.85], [3.25, 1.75, 21.06], [0.85, 7.62, 21.05], [4.39, 6.03, 21.19], [4.15, 11.25, 21.86], [1.68, 2.54, 22.45], [1.77, 7.86, 22.98], [3.42, 6.4, 23.08], [0.4, 0.94, 23.28], [2.18, 10.36, 23.8], [2.27, 4.45, 24.12], [5.11, 5.99, 6.59], [4.97, 0.15, 7.08], [8.39, 9.58, 6.55], [6.15, 3.79, 6.62], [9.48, 2.54, 6.83], [9.39, 8.0, 7.63], [6.96, 10.25, 8.13], [6.99, 4.22, 8.61], [8.63, 2.76, 8.81], [5.92, 8.55, 8.95], [7.66, 6.64, 9.05], [7.77, 0.57, 9.93], [5.21, 3.71, 10.43], [5.17, 8.83, 11.39], [8.53, 6.99, 11.46], [5.94, 1.45, 11.51], [9.55, 11.22, 11.72], [9.55, 5.27, 12.27], [6.96, 7.65, 12.85], [6.96, 1.7, 13.41], [8.53, 0.17, 13.61], [5.94, 5.93, 13.67], [7.76, 4.09, 13.73], [7.76, 9.22, 14.68], [5.17, 1.11, 15.19], [5.17, 6.24, 16.14], [8.53, 4.41, 16.2], [5.94, 10.16, 16.26], [9.55, 8.63, 16.46], [9.55, 2.68, 17.02], [6.96, 5.07, 17.59], [6.96, 10.41, 18.15], [8.53, 8.88, 18.35], [5.94, 3.34, 18.41], [7.76, 1.51, 18.48], [7.82, 6.62, 19.39], [5.13, 9.8, 19.96], [5.12, 3.59, 20.9], [8.5, 1.96, 20.88], [6.01, 7.52, 20.99], [9.62, 6.06, 21.12], [9.63, 0.25, 21.52], [6.97, 2.28, 22.45], [7.19, 7.6, 22.86], [8.62, 5.99, 22.99], [6.06, 0.39, 23.0], [7.79, 9.95, 22.18], [8.45, 1.93, 24.64], [8.71, 10.45, 49.45], [5.32, 1.97, 47.86], [1.72, 1.97, 47.85], [8.69, 1.97, 47.61], [6.95, 10.44, 46.07], [0.09, 10.44, 46.05], [3.52, 10.43, 46.28], [8.69, 7.62, 44.33], [3.52, 7.61, 44.53], [5.27, 10.43, 42.76], [1.79, 10.44, 42.76], [8.7, 10.44, 42.73], [6.96, 7.62, 41.09], [0.1, 7.61, 41.08], [3.53, 7.61, 41.12], [8.69, 10.44, 39.4], [3.53, 10.43, 39.43], [5.27, 1.96, 37.75], [1.79, 1.97, 37.75], [8.7, 1.97, 37.71], [6.96, 10.44, 36.07], [0.1, 10.43, 36.07], [3.53, 10.44, 36.1], [8.69, 7.61, 34.39], [3.53, 7.61, 34.41], [5.27, 10.43, 32.73], [1.79, 10.44, 32.73], [8.7, 10.44, 32.69], [6.96, 7.62, 31.05], [0.1, 7.61, 31.05], [3.53, 7.61, 31.08], [8.96, 10.49, 29.07], [3.38, 10.39, 29.42], [4.66, 2.18, 27.97], [0.97, 1.56, 26.68], [7.99, 2.11, 27.16], [6.6, 10.48, 26.38], [9.57, 8.7, 24.79], [3.11, 10.37, 26.29], [4.84, 8.89, 24.05], [8.71, 4.8, 49.45], [5.32, 7.62, 47.86], [1.72, 7.62, 47.85], [8.69, 7.62, 47.61], [6.95, 4.79, 46.07], [0.09, 4.79, 46.05], [3.52, 4.78, 46.28], [8.69, 1.97, 44.33], [3.52, 1.96, 44.53], [5.27, 4.78, 42.76], [1.79, 4.8, 42.76], [8.7, 4.79, 42.73], [6.96, 1.97, 41.09], [0.1, 1.96, 41.08], [3.53, 1.97, 41.12], [8.69, 4.79, 39.4], [3.53, 4.79, 39.43], [5.27, 7.6, 37.75], [1.79, 7.62, 37.75], [8.7, 7.62, 37.71], [6.96, 4.79, 36.07], [0.1, 4.78, 36.07], [3.53, 4.79, 36.1], [8.69, 1.97, 34.39], [3.53, 1.96, 34.41], [5.27, 4.78, 32.73], [1.79, 4.8, 32.73], [8.7, 4.79, 32.69], [6.96, 1.97, 31.05], [0.1, 1.96, 31.05], [3.53, 1.97, 31.08], [8.37, 4.82, 29.15], [2.82, 4.79, 29.62], [4.99, 7.2, 27.8], [1.5, 7.61, 27.11], [8.35, 7.7, 27.73], [5.97, 4.99, 24.54], [9.59, 5.05, 25.96], [2.68, 4.45, 26.6], [4.01, 1.81, 24.72]], "relaxed_positions_A": [[10.28, 5.99, 6.59], [10.14, 0.15, 7.08], [3.22, 9.58, 6.55], [0.98, 3.79, 6.62], [4.31, 2.54, 6.83], [4.22, 8.0, 7.63], [1.79, 10.25, 8.13], [1.82, 4.22, 8.61], [3.46, 2.76, 8.81], [0.75, 8.55, 8.95], [2.49, 6.64, 9.05], [2.6, 0.57, 9.93], [0.04, 3.71, 10.43], [0.0, 8.83, 11.39], [3.36, 6.99, 11.46], [0.77, 1.45, 11.51], [4.38, 11.22, 11.72], [4.38, 5.27, 12.27], [1.79, 7.65, 12.85], [1.79, 1.7, 13.41], [3.36, 0.17, 13.61], [0.77, 5.93, 13.67], [2.59, 4.09, 13.73], [2.59, 9.22, 14.68], [0.0, 1.11, 15.19], [0.0, 6.24, 16.14], [3.36, 4.41, 16.2], [0.77, 10.16, 16.26], [4.38, 8.63, 16.46], [4.38, 2.68, 17.02], [1.79, 5.07, 17.59], [1.79, 10.41, 18.15], [3.36, 8.88, 18.35], [0.77, 3.34, 18.41], [2.59, 1.51, 18.48], [2.59, 6.64, 19.43], [0.07, 9.74, 19.9], [0.04, 3.7, 20.84], [3.27, 1.77, 21.07], [0.86, 7.62, 21.07], [4.39, 6.05, 21.19], [4.17, 11.25, 21.86], [1.67, 2.54, 22.44], [1.78, 7.85, 23.02], [3.43, 6.39, 23.1], [0.4, 0.93, 23.28], [2.19, 10.37, 23.82], [2.23, 4.45, 24.11], [5.11, 5.99, 6.59], [4.97, 0.15, 7.08], [8.39, 9.58, 6.55], [6.15, 3.79, 6.62], [9.48, 2.54, 6.83], [9.39, 8.0, 7.63], [6.96, 10.25, 8.13], [6.99, 4.22, 8.61], [8.63, 2.76, 8.81], [5.92, 8.55, 8.95], [7.66, 6.64, 9.05], [7.77, 0.57, 9.93], [5.21, 3.71, 10.43], [5.17, 8.83, 11.39], [8.53, 6.99, 11.46], [5.94, 1.45, 11.51], [9.55, 11.22, 11.72], [9.55, 5.27, 12.27], [6.96, 7.65, 12.85], [6.96, 1.7, 13.41], [8.53, 0.17, 13.61], [5.94, 5.93, 13.67], [7.76, 4.09, 13.73], [7.76, 9.22, 14.68], [5.17, 1.11, 15.19], [5.17, 6.24, 16.14], [8.53, 4.41, 16.2], [5.94, 10.16, 16.26], [9.55, 8.63, 16.46], [9.55, 2.68, 17.02], [6.96, 5.07, 17.59], [6.96, 10.41, 18.15], [8.53, 8.88, 18.35], [5.94, 3.34, 18.41], [7.76, 1.51, 18.48], [7.84, 6.6, 19.4], [5.14, 9.78, 19.96], [5.13, 3.61, 20.91], [8.48, 1.96, 20.88], [6.04, 7.52, 20.99], [9.65, 6.05, 21.13], [9.62, 0.25, 21.52], [6.97, 2.31, 22.48], [7.19, 7.6, 22.87], [8.62, 6.01, 23.02], [6.06, 0.42, 23.03], [7.77, 9.96, 22.19], [8.42, 1.96, 24.65], [8.7, 10.45, 49.47], [5.31, 1.96, 47.88], [1.71, 1.97, 47.87], [8.68, 1.97, 47.62], [6.94, 10.44, 46.09], [0.08, 10.44, 46.07], [3.51, 10.43, 46.3], [8.68, 7.61, 44.35], [3.51, 7.6, 44.55], [5.25, 10.42, 42.78], [1.78, 10.44, 42.78], [8.69, 10.44, 42.75], [6.95, 7.61, 41.1], [0.09, 7.6, 41.1], [3.52, 7.61, 41.14], [8.68, 10.44, 39.42], [3.51, 10.43, 39.44], [5.25, 1.95, 37.76], [1.78, 1.97, 37.76], [8.69, 1.96, 37.73], [6.95, 10.44, 36.09], [0.09, 10.43, 36.08], [3.52, 10.43, 36.12], [8.68, 7.61, 34.4], [3.51, 7.61, 34.43], [5.25, 10.42, 32.75], [1.78, 10.44, 32.74], [8.69, 10.44, 32.71], [6.95, 7.61, 31.07], [0.09, 7.6, 31.07], [3.52, 7.61, 31.1], [8.96, 10.5, 29.1], [3.37, 10.39, 29.43], [4.64, 2.18, 27.97], [0.97, 1.57, 26.68], [8.01, 2.1, 27.18], [6.58, 10.47, 26.38], [9.57, 8.72, 24.8], [3.13, 10.4, 26.3], [4.83, 8.9, 24.03], [8.7, 4.8, 49.47], [5.31, 7.61, 47.88], [1.71, 7.62, 47.87], [8.68, 7.62, 47.62], [6.94, 4.79, 46.09], [0.08, 4.79, 46.07], [3.51, 4.78, 46.3], [8.68, 1.97, 44.35], [3.51, 1.96, 44.55], [5.25, 4.78, 42.78], [1.78, 4.79, 42.78], [8.69, 4.79, 42.75], [6.95, 1.97, 41.1], [0.09, 1.96, 41.1], [3.52, 1.96, 41.14], [8.68, 4.79, 39.42], [3.51, 4.78, 39.44], [5.25, 7.6, 37.76], [1.78, 7.62, 37.76], [8.69, 7.61, 37.73], [6.95, 4.79, 36.09], [0.09, 4.78, 36.08], [3.52, 4.79, 36.12], [8.68, 1.96, 34.4], [3.51, 1.96, 34.43], [5.25, 4.78, 32.75], [1.78, 4.79, 32.74], [8.69, 4.79, 32.71], [6.95, 1.97, 31.07], [0.09, 1.96, 31.07], [3.52, 1.96, 31.1], [8.36, 4.8, 29.18], [2.81, 4.78, 29.61], [4.98, 7.21, 27.79], [1.5, 7.64, 27.13], [8.34, 7.69, 27.76], [5.97, 5.0, 24.58], [9.6, 5.07, 25.98], [2.68, 4.47, 26.58], [4.0, 1.83, 24.71]], "largest_force_eV_per_A": 0.032}, "notes_on_the_results": {"warnings": ["K₃As's bare levels, and so the dipole, are those of its partly filled plane, and may be far from a real surface's. So may the line-up, where the crystals hardly bond.", "The joined cell has rearranged, moving an atom of Cd in CdP₂ by 2.3 Å and an atom of K in K₃As by 2.3 Å, and another search could end elsewhere."]}, "run_times": ["structure search with the learned potential PET-MAD and D3 (176 atoms): 418 s on 16 vCPUs (AMD EPYC).", "r²SCAN+rVV10 potentials and edges of a bulk crystal in our DFT code, 2 runs (8 to 12 atoms): 5 to 7 s each on 16 vCPUs (AMD EPYC).", "HSE06 band edges of a bulk crystal in our DFT code, 2 runs (8 to 12 atoms): 9 to 13 s each on 16 vCPUs (AMD EPYC).", "r²SCAN+rVV10 relaxation of a slab in our DFT code, 3 runs (80 to 176 atoms): 100 to 465 s each on 16 vCPUs (AMD EPYC, Intel Xeon).", "r²SCAN+rVV10 single point of a slab in our DFT code, 3 runs (80 to 176 atoms): 66 to 255 s each on 16 vCPUs (Intel Xeon)."]}